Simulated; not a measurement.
{"property": "wetting of a surface by a metal: the energies of its first pseudomorphic layers", "metal": "Ta", "substrate": "V(100)", "series": ["Whole layers on V(100), by the metal", "Whole layers of Ta, by the substrate"], "slab": "The slab was cut from the bulk crystal, and its lowest 2 atoms are held. Its cell has 10 atoms.", "method": "Plane-wave PAW DFT, with a dipole correction, a 16×16 k-mesh shifted off Γ and 0.15 eV of Gaussian smearing, from which the energies are extrapolated to none. r²SCAN+rVV10 (cutoff 450 eV) chose the structures. PBEsol (420 eV), rev-vdW-DF2 (420 eV) and RPBE (420 eV) relaxed those again wherever they give a value, with no wider search. Each of these has its own lattice constant. In the DFT code each final energy had a search for lower electronic states with collinear spins, which doesn't try every magnetic order. There is no spin–orbit, zero-point or thermal term, and no vibrations were calculated. The free atom is in each method's lowest state, which needn't be the real atom's.", "search": "Each layer has one atom in the face's smallest cell. It was relaxed from each deep hollow of the best stack so far. Each method then relaxed the best again from a shifted start with no symmetry, while the other places may be saddles. The buried layer began as the first, with its atom and the substrate's top one swapped. The face's smallest cell allows nothing with a longer period, such as a slightly denser or looser layer, a dislocation, a ripple, or an alloy or antiferromagnetic order within a layer, any of which could lie lower. The clean face is unreconstructed too, which favours wetting where the real one reconstructs.", "definitions": "A layer's energy is the best stack's with it less the best without it, for each atom, over the unstrained bulk metal. If the first is negative, a whole layer is lower than large islands on this bare surface, so the metal wets it in equilibrium. If it's positive, this pseudomorphic layer alone doesn't wet.", "known_errors": "This method missed our own mark against measurements. In r²SCAN+rVV10 the first layer's sign gave the observed growth in 29 of 35 pairs, and wrongly said 'wets' in 1 and 'does not wet' in 5, while guessing that metals alone are wetted gets 29. Most of the latter misses are cobalt's. Real growth needn't be in equilibrium, and no nitride or carbide was among those pairs. On twelve of their own faces, metals' layers, which should be zero, were within 0.04 eV of it (about 1% of their cohesive energies). The smallest cell can hold a layer that isn't stable. Growing a stack layer by layer can miss a lower one. ", "doubts": ["Some of these results are doubtful; see the notes after them."], "layers'_energies_over_the_bulk_metal_eV": {"layer 1": {"r²SCAN+rVV10": 0.08, "PBEsol": 0.04, "rev-vdW-DF2": 0.04, "RPBE": 0.08}, "layer 2": {"r²SCAN+rVV10": 0.37, "PBEsol": 0.38, "rev-vdW-DF2": 0.36, "RPBE": 0.32}, "layer 3": {"r²SCAN+rVV10": 0.25, "PBEsol": 0.23, "rev-vdW-DF2": 0.22, "RPBE": 0.22}}, "agreement_on_the_sign": {"layer 1": "too close to tell, as a value is within 0.04 eV of zero", "layer 2": "all 4 methods agree", "layer 3": "all 4 methods agree"}, "first_layer's_change_of_the_surface_energy_J_per_m2": {"r²SCAN+rVV10": 0.15, "PBEsol": 0.08, "rev-vdW-DF2": 0.06, "RPBE": 0.14}, "first_layer's_binding_against_free_atoms_eV": {"r²SCAN+rVV10": 8.22, "PBEsol": 8.89, "rev-vdW-DF2": 8.22, "RPBE": 7.4}, "first_layer_buried_under_the_substrate's_top_layer_over_lying_on_it_eV": {"r²SCAN+rVV10": 0.2, "PBEsol": 0.43, "rev-vdW-DF2": 0.43, "RPBE": 0.3}, "free_atom's_unpaired_electrons": {"r²SCAN+rVV10": 3.0, "PBEsol": 3.0, "rev-vdW-DF2": 3.0, "RPBE": 3.0}, "bulk_metal_cohesive_energy_eV": {"r²SCAN+rVV10": 8.31, "PBEsol": 8.93, "rev-vdW-DF2": 8.26, "RPBE": 7.48}, "in_r²SCAN+rVV10": {"surface_cell_ang": [[2.975, 0.0], [0.0, 2.975]], "bulk_metal": "bcc, with a = 3.294 Å", "principal_strains_of_the_layers_percent": {"against its own bcc (100)": [-9.7, -9.7], "against fcc (100) at the same volume per atom": [1.4, 1.4]}, "clean_slab": {"work_function_eV": 3.85}, "with 1 layer": {"neighbours_beneath_from_the_first_layer_up": ["4 V at 2.65 Å and 1 V at 3.06 Å, and straight above V at a depth of 3.06 Å"], "bader_charges_from_the_first_layer_up_e": [-0.32], "Hirshfeld_moments_from_the_first_layer_up_muB": [0.0], "top_layer's_d_band_centre_within_-10_to_8_eV_of_the_Fermi_level_eV": 0.84, "work_function_eV": 4.61, "atoms_ang": ["V 0.000 0.000 2.000", "V 1.488 1.488 3.488", "V 0.000 0.000 4.963", "V 1.487 1.488 6.476", "V -0.002 0.000 7.949", "V 1.484 1.488 9.442", "V -0.004 0.000 10.924", "V 1.485 1.488 12.405", "V 0.001 0.000 13.936", "V 1.491 1.488 15.382", "Ta 2.982 2.975 16.996"]}, "with 2 layers": {"neighbours_beneath_from_the_first_layer_up": ["4 V at 2.70 Å and 1 V at 3.15 Å, and straight above V at a depth of 3.15 Å", "2 Ta at 2.86 Å and 2 Ta at 2.87 Å, and straight above V at a depth of 3.64 Å"], "bader_charges_from_the_first_layer_up_e": [0.01, -0.21], "Hirshfeld_moments_from_the_first_layer_up_muB": [0.01, 0.0], "top_layer's_d_band_centre_within_-10_to_8_eV_of_the_Fermi_level_eV": 0.79, "work_function_eV": 4.79, "atoms_ang": ["V 0.000 0.000 2.000", "V 1.488 1.488 3.488", "V 0.000 0.000 4.963", "V 1.488 1.488 6.475", "V 0.000 0.000 7.947", "V 1.487 1.488 9.440", "V -0.001 0.000 10.920", "V 1.488 1.488 12.405", "V 0.002 0.000 13.908", "V 1.491 1.488 15.366", "Ta 2.980 2.975 17.058", "Ta 4.469 4.463 19.004"]}, "with 3 layers": {"neighbours_beneath_from_the_first_layer_up": ["4 V at 2.71 Å and 1 V at 3.14 Å, and straight above V at a depth of 3.14 Å", "2 Ta at 2.92 Å and 2 Ta at 2.97 Å, and straight above V at a depth of 3.76 Å", "2 Ta at 2.78 Å and 2 Ta at 3.00 Å"], "bader_charges_from_the_first_layer_up_e": [-0.14, 0.14, -0.19], "Hirshfeld_moments_from_the_first_layer_up_muB": [0.01, 0.0, 0.0], "top_layer's_d_band_centre_within_-10_to_8_eV_of_the_Fermi_level_eV": 0.82, "work_function_eV": 4.67, "atoms_ang": ["V 0.000 0.000 2.000", "V 1.488 1.488 3.488", "V -0.001 0.000 4.963", "V 1.485 1.489 6.475", "V -0.002 0.002 7.949", "V 1.488 1.491 9.440", "V 0.006 0.004 10.925", "V 1.498 1.492 12.407", "V 0.010 0.004 13.919", "V 1.496 1.491 15.358", "Ta 2.982 2.979 17.062", "Ta 4.515 4.467 19.119", "Ta 6.222 5.954 21.093"]}, "with the buried layer": {"top_atoms_ang": ["V 1.487 1.488 12.424", "V -0.001 0.000 13.864", "Ta 1.487 1.488 15.590", "V 2.974 2.975 17.345"]}}, "notes_on_the_results": {"doubts": ["The clean slab is magnetic in r²SCAN+rVV10 and RPBE, which may be an artefact, and the energies there include whatever of that magnetism the metal quenches."]}, "run_times": ["r²SCAN+rVV10 relaxation of a bulk metal in the DFT code, 2 runs (1 atoms): 10 to 12 s each on 8 vCPUs (AMD EPYC).", "r²SCAN+rVV10 relaxation of a clean slab (10 atoms): 377 s on 16 vCPUs (AMD EPYC).", "r²SCAN+rVV10 relaxation of whole layers, with the search for lower states, in the DFT code, 8 runs (11 to 13 atoms): 269 to 1,063 s each on 8 vCPUs (AMD EPYC).", "r²SCAN+rVV10 relaxation of whole layers from a shifted start, with no symmetry, in the DFT code, 8 runs (11 to 13 atoms): 218 to 889 s each on 8 vCPUs (AMD EPYC, Intel Xeon).", "PBEsol relaxation of a bulk metal in the DFT code, 2 runs (1 atoms): 8 to 11 s each on 8 vCPUs (AMD EPYC).", "PBEsol relaxation of a clean slab (10 atoms): 21 s on 16 vCPUs (AMD EPYC).", "PBEsol relaxation of whole layers, with the search for lower states, in the DFT code, 4 runs (11 to 13 atoms): 254 to 756 s each on 8 vCPUs (AMD EPYC, Intel Xeon).", "PBEsol relaxation of whole layers from a shifted start, with no symmetry, in the DFT code, 4 runs (11 to 13 atoms): 118 to 294 s each on 8 vCPUs (AMD EPYC, Intel Xeon).", "rev-vdW-DF2 relaxation of a bulk metal in the DFT code, 2 runs (1 atoms): 11 s each on 8 vCPUs (AMD EPYC).", "rev-vdW-DF2 relaxation of a clean slab (10 atoms): 24 s on 16 vCPUs (AMD EPYC).", "rev-vdW-DF2 relaxation of whole layers, with the search for lower states, in the DFT code, 4 runs (11 to 13 atoms): 134 to 320 s each on 8 vCPUs (AMD EPYC).", "rev-vdW-DF2 relaxation of whole layers from a shifted start, with no symmetry, in the DFT code, 4 runs (11 to 13 atoms): 91 to 374 s each on 8 vCPUs (AMD EPYC).", "RPBE relaxation of a bulk metal in the DFT code, 2 runs (1 atoms): 9 to 10 s each on 8 vCPUs (AMD EPYC).", "RPBE relaxation of a clean slab (10 atoms): 34 s on 16 vCPUs (AMD EPYC).", "RPBE relaxation of whole layers, with the search for lower states, in the DFT code, 4 runs (11 to 13 atoms): 227 to 409 s each on 8 vCPUs (AMD EPYC).", "RPBE relaxation of whole layers from a shifted start, with no symmetry, in the DFT code, 4 runs (11 to 13 atoms): 216 to 375 s each on 8 vCPUs (AMD EPYC).", "r²SCAN+rVV10 single point of a clean slab, with the search for lower states, in the DFT code (10 atoms): 123 s on 16 vCPUs (AMD EPYC).", "r²SCAN+rVV10 states of a free atom in the DFT code (1 atoms): 49 s on 8 vCPUs (AMD EPYC).", "PBEsol single point of a clean slab, with the search for lower states, in the DFT code (10 atoms): 49 s on 16 vCPUs (AMD EPYC).", "PBEsol states of a free atom in the DFT code (1 atoms): 16 s on 8 vCPUs (AMD EPYC).", "rev-vdW-DF2 single point of a clean slab, with the search for lower states, in the DFT code (10 atoms): 58 s on 16 vCPUs (AMD EPYC).", "rev-vdW-DF2 states of a free atom in the DFT code (1 atoms): 31 s on 8 vCPUs (AMD EPYC).", "RPBE single point of a clean slab, with the search for lower states, in the DFT code (10 atoms): 94 s on 16 vCPUs (AMD EPYC).", "RPBE states of a free atom in the DFT code (1 atoms): 17 s on 8 vCPUs (AMD EPYC)."]}